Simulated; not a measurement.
{"formula": "RbF·2H2O", "space_group": "Pmc2_1", "property": "orbital make-up of the electronic states", "method": {"name": "r²SCAN+rVV10, with Löwdin's projections of the states", "program": "our DFT code", "known_error": "In our tests on 61 crystals, our DFT code and VASP agreed within 0.05 eV on a centre and 1 point on a share nine times in ten, but another choice of orbitals often changes a share by 10 to 60% of itself, and typically moves a centre by 0.1 eV, or by 0.3 for an early metal's d and 0.7 for a metal's p."}, "notes": ["Our DFT code projects the states on free atoms' orbitals, made orthogonal by Löwdin's method, and our own script averages over energy, so counts and shares are approximate.", "A shell's centre is the mean energy of the middle 80% of its filled states, over all its element's atoms, and its marks are the means around their 10% and 90% points. Its count includes its share of the bonds, so a formally empty shell has one too.", "What a shell has below the lowest energy that is counted, as in the 2s bands of N, O and F, is left out, so its count can be short.", "Energies are from the valence-band top, and states are counted down to −12 eV, or −17 for Rb 4p. A shell may have gaps between its marks, so its centre is a mean and needn't be a level. Weight in a distant band can pull a mark far out, and the centre too.", "The shares of the highest filled and the lowest empty state are means over any states that are degenerate with them. Those within 0.3 eV can differ, since a flatter band nearby can outweigh that state.", "These states are calculated without spin–orbit coupling, which would split Rb 4p.", "The remaining notes are on the crystal's structure and ground state.", "The gap in r²SCAN+rVV10 is typically 20 to 30% too narrow, by our tests."], "caution": "Some of these results are doubtful; see the notes after them.", "values": {"filled_shells": {"Rb 4p": {"electrons_per_atom": 6.0, "centre_eV": -7.57, "lower_mark_eV": -7.7, "upper_mark_eV": -7.4}, "O 2p": {"electrons_per_atom": 5.1, "centre_eV": -2.37, "lower_mark_eV": -6.2, "upper_mark_eV": -0.2}, "H 1s": {"electrons_per_atom": 0.4, "centre_eV": -5.68, "lower_mark_eV": -6.3, "upper_mark_eV": -2.9}, "F 2p": {"electrons_per_atom": 5.7, "centre_eV": -1.49, "lower_mark_eV": -3.5, "upper_mark_eV": -1.1}}, "shares_within_0.3_eV_of_the_valence_band_top_percent": {"O 2p": 95, "F 2p": 3, "the rest": 2}, "shares_within_0.3_eV_of_the_conduction_band_bottom_percent": {"H 1s": 11, "O 2p": 2, "F 2p": 1, "the rest": 87}, "shares_of_the_highest_filled_state_percent": {"O 2p": 98, "the rest": 2}, "shares_of_the_lowest_empty_state_percent": {"H 1s": 11, "O 2p": 1, "the rest": 89}}, "structure": {"cell": {"a": 4.205, "b": 5.366, "c": 8.746}, "sites": [["Rb", "2a", 0, 0.111, 0], ["O", "2a", 0, 0.3164, 0.2979], ["O", "2b", 0.5, 0.2186, 0.6143], ["H", "2b", 0.5, 0.2934, 0.7163], ["H", "2b", 0.5, 0.3595, 0.5434], ["H", "4c", 0.1856, 0.4127, 0.3312], ["F", "2b", 0.5, 0.421, 0.8959]], "relaxed_in": "r²SCAN+rVV10", "starting_structure": "a guess, made by putting other elements into another crystal's structure, and relaxing or resizing it with learned potentials"}, "ground_state": {"method": "r²SCAN+rVV10", "program": "our DFT code", "energy_above_hull_meV_per_atom": 3, "magnetic_order": "none"}, "notes_on_the_results": {"notes": ["The highest energy at which Rb 4p holds most of the states is −7.42 eV, and the next band begins 1.05 eV above that.", "The rest of the states lies in shells that aren't named, such as most elements' outer s, or in no orbital, as between the atoms. At the conduction-band bottom it is so large that the named shells are a poor description. Most metals' empty p shells aren't projected on, so their neighbours' counts and shares take in part of that weight."]}, "run_times": {"this_property": ["Our DFT code, r²SCAN+rVV10 single point with density of states (16 atoms, 90 k-points, 1,001-point k-mesh for the density of states): 31 s on 16 vCPUs (Intel Xeon)."]}}